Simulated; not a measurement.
{"material": "P-3m1 Ti₂O(0001) on P6₃mc CdSe(0001)A", "family": "metals on semiconductors and insulators", "design": {"substrate": "CdSe", "film": "Ti2O", "fit": 1}, "method": "One abrupt interface between two stoichiometric slabs in vacuum, at 0 K, with the film strained to the substrate. Indices are on the axes of each space group's standard setting. Each crystal was relaxed beforehand in r²SCAN+rVV10 in VASP. The learned potential PET-MAD ranked its faces and endings, and with D3 chose the arrangement, and but for magnetic metals and some other magnets set the film's thinning and inner displacements and each slab's far face, which DFT holds as they are. r²SCAN+rVV10 in our DFT code (PAW, 480 eV, dipole correction) relaxed up to 6 Å on each side of the interface, and the same atoms of each slab alone, for up to three pairs of endings. The values are those of the pair with the highest work of separation less the cost of its two cuts, which is the potential's less what the bare slabs gain in DFT. Band edges are those of the unstrained bulk crystals in HSE06, plus any spin–orbit shift from r²SCAN in VASP, lined up by the atoms' potentials in each slab's middle, and followed to the interface along any field there.", "check_against_measurements": {"summary": "The barriers were compared with published measurements on 249 pairs, whatever face was measured and with a pair's two barriers related by its measured gap, and were 0.45 eV off for electrons and 0.53 for holes (root mean square), with the largest misses on wide gaps. Their differences between two substrates under one metal beat predicting none, though for electrons only narrowly without the gaps of over 5 eV, but those between two metals on one substrate didn't: they were 0.44 eV off against 0.38, though 70% of those measured at 0.2 eV or more had the right sign. The works were compared with those of 62 pairs, mostly from liquid drops on ceramics or glass and then raised by 28% (the median by which the solid metals' calculated surface energies exceed their liquids' measured surface tensions), and were 0.76 J/m² too high on average, most of all on nitrides, SiC and diamond, and their differences were worse than predicting none (1.04 against 0.54 J/m²). The dipole is unchecked. Where two metals' barriers were calculated to differ by 0.65 eV or more, the measured difference was typically a third of that, so a ranking of metals is the calculation's, and may not hold in real contacts. The 25 electron barriers that were calculated at 0.6 eV or less, with 1.5 eV or more for holes, were 0.5 eV too low on average. About a fifth of the library was added after this comparison: most of its magnets, ordered alloys and semimetals, every crystal of over 24 atoms, and those with Pr, Nd or a noble gas. Eleven electron barriers with those metals, seven of them Cr's, were then 0.77 eV off, or 0.43 without Cr on BN, which was 2.2 eV too low. Three more were stopped unfinished.", "properties": {"electron barrier": {"bar": "missed, with an error in a change of substrate of 0.63 eV, against a bar of 0.40 and 1.31 for predicting no change", "least_change_taken_as_resolved": "0.65 eV"}, "hole barrier": {"bar": "missed, with an error in a change of substrate of 0.80 eV, against a bar of 0.40 and 1.71 for predicting no change", "least_change_taken_as_resolved": "0.8 eV"}}, "failed": {"a barrier's change between two metals on one substrate": "an error of 0.44 eV, against a bar of 0.40 and 0.38 for predicting no change", "work of separation": "an error in a change of 1.04 J/m², against a bar of 0.45 and 0.54 for predicting no change"}}, "known_limit": "Against measurements of liquid metals on crystals with a gap, this method's works of separation did worse than predicting no change. They are those of ideal, clean faces, and can be many times the measured ones, above all on diamond, SiC and nitrides.", "warnings": ["Nothing tests how far the two crystals would react in time, or whether this interface could be grown. Other faces, endings or oxygen contents can give very different values."], "caution": "Some of these results are doubtful; see the notes after them.", "substrate": {"formula": "CdSe", "space_group": "P6_3mc", "lattice_lengths_A": [4.328, 4.328, 7.049], "face": "(0001)A", "cells_in_the_ending": 4, "outer_planes_before_relaxing": "Cd₃, Se₄ at 0.9 Å", "on_the_relaxed_bare_face": "each element's outermost atom lies at a depth of 0.0 Å for Se and 0.0 Å for Cd", "hse06_gap_eV": 1.46, "r2scan_rvv10_gap_without_spin_orbit_coupling_eV": 1.08, "spin_orbit_coupling_included": true, "bare_ionisation_energy_eV": 5.75, "bare_electron_affinity_eV": 4.29}, "film": {"formula": "Ti2O", "space_group": "P-3m1", "lattice_lengths_A": [2.948, 2.948, 4.814], "face": "(0001)", "cells_in_the_ending": 1, "outer_planes_before_relaxing": "Ti, Ti at 2.2 Å", "on_the_relaxed_bare_face": "each element's outermost atom lies at a depth of 0.0 Å for Ti and 3.5 Å for O", "note": "The lattice lengths are the unstrained crystal's, and the bare levels the strained film's.", "bare_work_function_eV": 4.79}, "fit": "9 cells of Ti₂O(0001) on 4 of CdSe(0001)A, with [1-210] along [11-20], in 64.9 Å² and 137 atoms; the film is strained by −2.1% and −2.1% in the plane and +1.6% along its normal", "values": {"electron_barrier_eV": -0.42, "hole_barrier_eV": 1.87, "work_of_separation_J_per_m2": 2.48, "shortest_distance_across_A": 2.51, "interface_dipole_eV": 0.92}, "standard_errors": {"electron_barrier_eV": 0.42, "hole_barrier_eV": 0.42, "interface_dipole_eV": 0.42}, "definitions": {"electron_barrier_eV": "The substrate's conduction edge less the Fermi level.", "hole_barrier_eV": "The Fermi level less the substrate's valence edge.", "work_of_separation_J_per_m2": "The energy to part the interface into two relaxed slabs, with the film still strained.", "shortest_distance_across_A": "The shortest distance between an atom of the substrate and one of the film.", "interface_dipole_eV": "How far joining raises the film's levels against the substrate's, from where a common vacuum level puts them.", "standard_errors": "Rough allowances for tied endings, a field in a slab, charge in r²SCAN's bands or a semimetal's gap on the k-mesh. They aren't statistical, and leave out the method's own error."}, "search": ["the learned potential PET-MAD, with D3's dispersion, relaxed 64 placings of 4 pairs of endings, and has a work of separation of 2.67 J/m² for this one", "CdSe(0001)A is made neutral by a partly filled outer plane, and ends, before relaxing and in 4 cells of its face, in Cd₃, Se₄ at 0.9 Å", "Ti₂O ends, before relaxing and in one cell of its face, in Ti, Ti at 2.2 Å"], "other_endings": ["in the same DFT with CdSe ending in Se, Cd₄ at 2.7 Å, which ranks 0.78 J/m² behind: electron barrier 0.10 eV, hole barrier 1.35 eV, dipole −0.06 eV and work of separation 1.99 J/m², with a bare ionisation energy of 6.20 eV for CdSe and Ti–Se nearest across (its joined cell's furthest atom, of Se, moved 2.24 Å; less sure, for charge in r²SCAN's own bands, a rearranged joined cell and a rearranged bare slab)"], "bonding": "shortest distance across 2.51 Å (Ti–Se, the film's atom first); contacts within 1.17 times their covalent radii and 0.7 Å of both atoms' shortest: Ti–Se 18.5 per nm² at 2.51–2.72 Å, Ti–Cd 10.8 per nm² at 2.68–3.19 Å", "structure": {"cell_A": [[8.657, 0.0, 0.0], [-4.328, 7.497, 0.0], [0.0, 0.0, 50.4]], "symbols": "Cd Se Se Se Se Cd Cd Cd Cd Se Se Se Se Cd Cd Cd Cd Se Se Se Se Cd Cd Cd Cd Se Se Se Se Cd Cd Cd Cd Se Se Se Se Cd Cd Cd Cd Se Se Se Se Cd Cd Cd Cd Se Se Se Se Cd Cd Cd O Ti Ti O Ti Ti O Ti Ti O Ti Ti O Ti Ti O Ti Ti O Ti Ti O Ti Ti O Ti Ti O Ti Ti O Ti Ti O Ti Ti O Ti Ti O Ti Ti O Ti Ti O Ti Ti O Ti Ti O Ti Ti O Ti Ti O Ti Ti O Ti Ti O Ti Ti O Ti Ti O Ti Ti O Ti Ti O Ti Ti O Ti Ti", "substrate_atoms": 56, "positions_from_the_learned_potential_A": [[6.49, 3.73, 6.58], [6.5, 1.34, 7.61], [4.42, 4.94, 7.62], [2.17, 1.25, 7.38], [-0.09, 4.95, 7.6], [2.17, 6.24, 8.28], [4.15, 2.38, 8.58], [-2.16, 6.46, 8.58], [0.19, 2.4, 8.58], [2.16, 6.25, 11.0], [4.32, 2.49, 11.2], [-2.16, 6.26, 11.2], [0.01, 2.49, 11.2], [6.49, 1.25, 12.01], [4.33, 5.0, 12.01], [2.16, 1.25, 12.01], [0.0, 5.0, 12.01], [6.49, 1.25, 14.66], [4.33, 5.0, 14.66], [2.16, 1.25, 14.66], [0.0, 5.0, 14.66], [2.16, 6.25, 15.53], [4.33, 2.5, 15.53], [-2.16, 6.25, 15.53], [0.0, 2.5, 15.53], [2.16, 6.25, 18.18], [4.33, 2.5, 18.18], [-2.16, 6.25, 18.18], [0.0, 2.5, 18.18], [6.49, 1.25, 19.06], [4.33, 5.0, 19.06], [2.16, 1.25, 19.06], [0.0, 5.0, 19.06], [6.49, 1.25, 21.71], [4.33, 5.0, 21.71], [2.16, 1.25, 21.71], [0.0, 5.0, 21.71], [2.16, 6.25, 22.58], [4.33, 2.5, 22.58], [-2.16, 6.25, 22.58], [0.0, 2.5, 22.58], [2.16, 6.41, 25.18], [4.48, 2.37, 25.18], [-2.33, 6.14, 25.35], [0.13, 2.56, 25.57], [6.55, 1.26, 26.41], [4.01, 4.77, 26.12], [2.37, 1.14, 26.04], [0.03, 5.22, 26.01], [6.0, 2.84, 28.81], [7.65, 0.02, 28.81], [2.88, 1.04, 28.77], [0.17, 5.71, 28.75], [2.84, 4.3, 28.48], [-3.04, 5.72, 28.35], [0.34, 2.67, 28.35], [4.62, 0.12, 43.82], [6.06, 0.95, 42.9], [1.74, 6.78, 40.55], [4.62, 0.12, 39.25], [6.07, 0.95, 37.92], [1.74, 6.8, 35.68], [4.62, 0.13, 34.31], [6.07, 0.96, 32.97], [1.71, 6.76, 30.65], [6.06, 2.62, 43.82], [-1.15, 3.45, 42.9], [7.51, 1.79, 40.55], [6.07, 2.62, 39.25], [-1.15, 3.45, 37.92], [7.51, 1.79, 35.68], [6.1, 2.61, 34.35], [-1.13, 3.45, 33.03], [7.5, 1.81, 30.7], [-1.15, 5.12, 43.82], [0.29, 5.95, 42.9], [0.3, 4.29, 40.55], [-1.15, 5.12, 39.25], [0.29, 5.95, 37.92], [0.29, 4.29, 35.68], [-1.14, 5.13, 34.33], [0.29, 5.96, 32.99], [0.42, 4.26, 30.79], [7.51, 0.12, 43.82], [0.29, 0.95, 42.9], [4.62, 6.78, 40.55], [7.51, 0.12, 39.25], [0.29, 0.95, 37.92], [4.63, 6.79, 35.68], [7.5, 0.16, 34.34], [0.29, 0.97, 33.04], [4.63, 6.77, 30.85], [0.29, 2.62, 43.82], [1.73, 3.45, 42.9], [1.74, 1.79, 40.55], [0.29, 2.62, 39.25], [1.74, 3.45, 37.92], [1.74, 1.79, 35.69], [0.27, 2.61, 34.37], [1.73, 3.46, 33.16], [1.72, 1.92, 30.8], [1.73, 5.12, 43.82], [3.18, 5.95, 42.9], [3.18, 4.29, 40.55], [1.74, 5.12, 39.25], [3.18, 5.95, 37.92], [3.18, 4.29, 35.69], [1.72, 5.15, 34.38], [3.17, 5.98, 33.1], [3.21, 4.28, 31.16], [1.73, 0.12, 43.82], [3.18, 0.95, 42.9], [-1.15, 6.78, 40.55], [1.74, 0.12, 39.25], [3.18, 0.95, 37.92], [-1.14, 6.79, 35.66], [1.75, 0.14, 34.33], [3.18, 0.97, 32.99], [-1.19, 6.78, 30.64], [3.18, 2.62, 43.82], [4.62, 3.45, 42.9], [4.62, 1.79, 40.55], [3.18, 2.62, 39.25], [4.62, 3.45, 37.92], [4.63, 1.78, 35.68], [3.19, 2.6, 34.38], [4.65, 3.44, 33.12], [4.57, 1.8, 30.66], [4.62, 5.12, 43.82], [-2.59, 5.95, 42.9], [6.07, 4.29, 40.55], [4.62, 5.12, 39.25], [-2.59, 5.95, 37.92], [6.07, 4.29, 35.68], [4.63, 5.13, 34.38], [-2.6, 5.96, 33.06], [6.06, 4.33, 30.85]], "relaxed_positions_A": [[6.49, 3.73, 6.58], [6.5, 1.34, 7.61], [4.42, 4.94, 7.62], [2.17, 1.25, 7.38], [-0.09, 4.95, 7.6], [2.17, 6.24, 8.28], [4.15, 2.38, 8.58], [-2.16, 6.46, 8.58], [0.19, 2.4, 8.58], [2.16, 6.25, 11.0], [4.32, 2.49, 11.2], [-2.16, 6.26, 11.2], [0.01, 2.49, 11.2], [6.49, 1.25, 12.01], [4.33, 5.0, 12.01], [2.16, 1.25, 12.01], [0.0, 5.0, 12.01], [6.49, 1.25, 14.66], [4.33, 5.0, 14.66], [2.16, 1.25, 14.66], [0.0, 5.0, 14.66], [2.16, 6.25, 15.53], [4.33, 2.5, 15.53], [-2.16, 6.25, 15.53], [0.0, 2.5, 15.53], [2.16, 6.25, 18.18], [4.33, 2.5, 18.18], [-2.16, 6.25, 18.18], [0.0, 2.5, 18.18], [6.49, 1.25, 19.06], [4.33, 5.0, 19.06], [2.16, 1.25, 19.06], [0.0, 5.0, 19.06], [6.49, 1.25, 21.71], [4.33, 5.0, 21.71], [2.16, 1.25, 21.71], [0.0, 5.0, 21.71], [2.16, 6.25, 22.58], [4.33, 2.5, 22.58], [-2.16, 6.25, 22.58], [0.0, 2.5, 22.58], [2.13, 6.37, 25.16], [4.44, 2.35, 25.17], [-2.36, 6.13, 25.27], [0.08, 2.53, 25.49], [6.51, 1.23, 26.41], [4.03, 4.78, 26.18], [2.32, 1.12, 26.04], [-0.02, 5.19, 26.01], [5.97, 2.81, 28.82], [7.64, 0.02, 28.8], [2.84, 0.99, 28.76], [0.12, 5.7, 28.73], [2.79, 4.25, 28.53], [-3.09, 5.68, 28.42], [0.3, 2.65, 28.37], [4.64, 0.14, 43.83], [6.08, 0.97, 42.92], [1.76, 6.8, 40.56], [4.64, 0.14, 39.26], [6.09, 0.97, 37.94], [1.75, 6.81, 35.71], [4.64, 0.14, 34.34], [6.09, 0.98, 32.97], [1.71, 6.75, 30.67], [6.08, 2.64, 43.83], [-1.13, 3.47, 42.92], [7.53, 1.8, 40.56], [6.09, 2.64, 39.26], [-1.13, 3.47, 37.94], [7.52, 1.81, 35.71], [6.11, 2.62, 34.37], [-1.11, 3.48, 33.01], [7.51, 1.82, 30.75], [-1.13, 5.14, 43.83], [0.31, 5.97, 42.92], [0.32, 4.3, 40.56], [-1.13, 5.14, 39.26], [0.32, 5.97, 37.94], [0.3, 4.31, 35.71], [-1.12, 5.14, 34.36], [0.32, 5.97, 32.99], [0.46, 4.26, 30.81], [7.53, 0.14, 43.83], [0.31, 0.97, 42.92], [4.65, 6.8, 40.56], [7.53, 0.14, 39.26], [0.32, 0.97, 37.94], [4.64, 6.81, 35.71], [7.52, 0.17, 34.37], [0.32, 0.99, 33.01], [4.63, 6.76, 30.87], [0.31, 2.64, 43.83], [1.76, 3.47, 42.92], [1.76, 1.8, 40.56], [0.32, 2.64, 39.26], [1.76, 3.47, 37.94], [1.75, 1.8, 35.71], [0.29, 2.63, 34.39], [1.75, 3.47, 33.17], [1.78, 1.97, 30.81], [1.76, 5.14, 43.83], [3.2, 5.97, 42.92], [3.2, 4.3, 40.56], [1.76, 5.14, 39.26], [3.2, 5.97, 37.94], [3.2, 4.31, 35.72], [1.74, 5.16, 34.41], [3.18, 6.0, 33.11], [3.23, 4.31, 31.18], [1.76, 0.14, 43.83], [3.2, 0.97, 42.92], [-1.13, 6.8, 40.56], [1.76, 0.14, 39.26], [3.2, 0.97, 37.94], [-1.13, 6.81, 35.69], [1.76, 0.15, 34.37], [3.19, 0.98, 32.99], [-1.19, 6.77, 30.72], [3.2, 2.64, 43.83], [4.64, 3.47, 42.92], [4.65, 1.8, 40.56], [3.2, 2.64, 39.26], [4.64, 3.47, 37.94], [4.64, 1.8, 35.71], [3.21, 2.61, 34.41], [4.67, 3.44, 33.12], [4.56, 1.78, 30.67], [4.64, 5.14, 43.83], [-2.57, 5.97, 42.92], [6.09, 4.3, 40.56], [4.64, 5.14, 39.26], [-2.57, 5.97, 37.94], [6.09, 4.31, 35.71], [4.64, 5.14, 34.41], [-2.58, 5.97, 33.06], [6.03, 4.32, 30.88]], "largest_force_eV_per_A": 0.079}, "notes_on_the_results": {"warnings": ["Alone, the slab of CdSe carries a field, by which its bare levels were moved 0.18 eV.", "CdSe's bare levels, and so the dipole, are those of its partly filled plane, and may be far from a real surface's. So may the line-up, where the crystals hardly bond.", "The Fermi level has reached r²SCAN's own conduction band, whose carriers hold it back, so the barriers are less sure. The edges are read just behind the relaxed atoms.", "A negative barrier's size isn't reliable, since the edges were corrected after the charge had settled, and the k-mesh misses the band's extremum. It means that there is little or no barrier, and that the other is about the gap.", "The joined cell has rearranged, moving an atom of Se in CdSe by 2.7 Å, and another search could end elsewhere."]}, "run_times": ["structure search with the learned potential PET-MAD and D3 (137 atoms): 491 s on 16 vCPUs (AMD EPYC).", "r²SCAN+rVV10 potentials and edges of a bulk crystal in our DFT code (4 atoms): 6 s on 16 vCPUs (AMD EPYC).", "HSE06 band edges of a bulk crystal in our DFT code (4 atoms): 26 s on 16 vCPUs (Intel Xeon).", "r²SCAN+rVV10 relaxation of a slab in our DFT code, 5 runs (56 to 137 atoms): 33 to 694 s each on 16 vCPUs (AMD EPYC).", "r²SCAN+rVV10 single point of a slab in our DFT code, 5 runs (56 to 137 atoms): 28 to 437 s each on 16 vCPUs (AMD EPYC, Intel Xeon)."]}